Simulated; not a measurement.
{"property": "local vibrational modes of a defect", "host": "monoclinic ZrO₂", "formula": "ZrO2", "defect": "C on a site of O paired with Sr on a site of Zr", "symbol": "C_O–Sr_Zr", "charge": "+2", "space_group_of_the_host": "P2_1/c", "series": ["Local modes of C on a site of O paired with another defect, in monoclinic ZrO₂", "Local modes of C_O–Sr_Zr in monoclinic ZrO₂, by charge", "Local modes of C_O–Sr_Zr(+2) across hosts"], "method": "Every value is calculated by DFT, and not measured, in the plane-wave PAW program VASP 6.6.1, and is in the meta-GGA r²SCAN unless it's under another method's name. The cell has 72 sites, on the lattice of r²SCAN in our DFT code, with one mean-value k-point, a cutoff of 500 eV and the PAW files C_GW_new, O_GW_new, Sr_sv_GW and Zr_sv_GW. Its charge has a uniform background, and its forces no correction for that. Each run began with a rough one in PBEsol, from neutral atoms, whose mismatch in charge can set off a BRMIX warning there. The form and spin that it starts from were the lowest at this charge in HSE06, in a search of many sites, shapes and spins in our DFT code, on an earlier build, in which this charge is stable for some Fermi levels. That leaves out states whose carrier spreads into the host's bands. Such a search misses a lower form in about 4% of cases. r²SCAN relaxed that start, and moved the light atom (C#1) by ±0.02 Å along three axes. The other force constants began as the perfect supercell's in r²SCAN, with guessed springs for new bonds. Those that a local mode needs were then calculated, by further moves along it, until at least 95% of it lay along calculated moves. That analysis is by our own code. To compare methods, the screened hybrid HSE06 and the GGAs PBEsol and RPBE were each set to relax the defect in that cell, and to move it there along the highest of those modes, up to three (only the highest of a degenerate set), allowing for a small change in their shape. All keep that one lattice. Each method's own would change its values. There is no dispersion term, spin–orbit coupling, temperature or zero-point expansion of the lattice.", "lab_check": "For modes of heavier atoms, r²SCAN passed a check against 45 measured lines in semiconductors, with none in an oxide. It found no mode for one. Its harmonic values of the rest were 2.0% off on average and 9% at worst, and its changes between defects in one host were 8% off, with the right sign in 269 of the 270 that were over 3%. HSE06 was about 2% off, and PBEsol and RPBE 3 to 4% too low. Over both H and heavier atoms, 45 isotope shifts were 4.6% off. Most of the measured lines were read in abstracts, reviews and tables, and no mode in a gap of the host's bands was among them.", "known_error": "In 95 defects in oxides, nitrides and other crystals with wide gaps, a cell of about twice this size changed local modes by 0.5% on average and 2.6% at most, but for one that relaxed otherwise. A 2×2×2 k-mesh changed those of about 120 defects by 0.2% on average and 3% at most. Harder PAW files at 950 eV changed 115 defects' modes by 0.5% on average and 7% at most. Moving every atom changed three defects' by at most 0.2%. A mode near a band's edge can count as local in one cell and not in another, and one can be missed if it's weakly localised, above all in a gap, or if it lies mostly on a displaced neighbour. Under 1,000 cm⁻¹ HSE06's values, which come from its forces, are now and then rough. ", "definitions": "A local mode here lies outside the perfect crystal's phonon bands (over 1% above their top, or in a gap and 2.5% clear of them), and has at least 30% of its kinetic energy on the light atoms and their neighbours. The defect's other atoms may have modes of their own, which are given apart, and only where they were calculated and lie over 2% above the bands. The point group is that of the atoms within about 3 Å of the defect, to 0.05 Å. Modes that it makes degenerate are given as one, at their mean, since the cell's shape and its k-points can split them, and can lower the point group too. Wavenumbers are harmonic unless they're called anharmonic, and are for each element's commonest isotope. Whether a mode shows in infrared absorption or Raman scattering isn't calculated. A light atom's force constants and own wavenumbers are with every other atom held, along its three principal axes, and aren't lines of a spectrum. Its quartiles are those of the wavenumbers among which its kinetic energy along that axis is shared once all atoms move. Inside the host's bands these are rough, since they rest mostly on the perfect crystal's force constants, and are no sharp lines. A small v is a vacancy.", "notes": ["In the search r²SCAN preferred a somewhat different structure, so in r²SCAN this one may be metastable."], "structure_in_r²SCAN": {"shape": "One C lies between the sites, with 2 O at 1.30 to 1.32 Å and 2 Zr at 2.35 to 2.63 Å. One Sr lies on a 7-fold site of Zr, with 6 O at 2.31 to 2.51 Å and 1 C at 2.95 Å. A 3-fold site of O is empty, 4.47 Å from the C and 1.98 Å from the Sr. Those two atoms are 2.95 Å apart.", "point_group": "C1", "atoms_Å": {"C#1": "0.000 0.000 0.000", "O#2": "-0.755 -1.057 0.101", "O#3": "-0.261 0.846 0.976", "Zr#4": "1.289 0.305 -1.935", "Zr#5": "-2.372 -0.086 1.133", "Sr#6": "0.844 -2.731 0.711"}, "largest_force_left_eV/Å": 0.004}, "electrons_in_r²SCAN": {"net_spin_μB": 0, "least_gap_within_one_spin_at_the_k_point_eV": 3.4, "energies_of_other_net_spins_above_it_unrelaxed_eV": {"2 μB": 2.74}}, "top_of_the_host's_phonon_bands_in_r²SCAN": "806 cm⁻¹, from the force constants of a perfect cell of 144 sites. Those lack the long-range field of the longest longitudinal optical waves, which may lie higher, or in a gap. Without that field a gap among the optical bands can also close, and a mode in it then isn't listed.", "local_modes": [{"r²SCAN_wavenumber_cm⁻¹": 1308, "degeneracy": 1, "lies": "62% above the host's phonon bands", "shares_of_its_kinetic_energy": {"C#1": 0.63, "O#2": 0.27, "O#3": 0.1}, "moves_for_a_longest_of_1": {"C#1": "0.72 0.37 -0.58", "O#2": "-0.36 -0.43 0.10", "O#3": "-0.12 0.17 0.27"}, "changes_of_bonds_with_those_moves": {"C#1–O#2": 1.33, "C#1–O#3": 0.67, "C#1–Zr#4": -0.94, "C#1–Zr#5": 0.92}, "isotopes_in_r²SCAN": [{"change": "¹³C in place of ¹²C at C#1", "wavenumber_cm⁻¹": 1276, "shift_cm⁻¹": -31.9}, {"change": "¹⁸O in place of ¹⁶O at O#2", "wavenumber_cm⁻¹": 1290, "shift_cm⁻¹": -18.3}], "by_method_cm⁻¹": {"r²SCAN": 1308, "HSE06": 1360, "PBEsol": 1279, "RPBE": 1272}, "methods'_range_as_%_of_their_mean": 6.8}, {"r²SCAN_wavenumber_cm⁻¹": 1203, "degeneracy": 1, "lies": "49% above the host's phonon bands", "motion": "C#1 moves to and fro between O#2 and O#3, lengthening one distance as it shortens the other: an asymmetric stretch.", "shares_of_its_kinetic_energy": {"C#1": 0.67, "O#3": 0.23, "O#2": 0.08}, "moves_for_a_longest_of_1": {"C#1": "-0.03 -0.83 -0.56", "O#2": "0.14 0.27 0.03", "O#3": "-0.11 0.33 0.37"}, "changes_of_bonds_with_those_moves": {"C#1–O#2": -0.94, "C#1–O#3": 1.45, "C#1–Zr#4": -0.34, "C#1–Zr#5": 0.19}, "isotopes_in_r²SCAN": [{"change": "¹³C in place of ¹²C at C#1", "wavenumber_cm⁻¹": 1171, "shift_cm⁻¹": -31.4}, {"change": "¹⁸O in place of ¹⁶O at O#3", "wavenumber_cm⁻¹": 1186, "shift_cm⁻¹": -16.3}], "by_method_cm⁻¹": {"r²SCAN": 1203, "HSE06": 1267, "PBEsol": 1202, "RPBE": 1181}, "methods'_range_as_%_of_their_mean": 7.1}, {"r²SCAN_wavenumber_cm⁻¹": 856, "degeneracy": 1, "lies": "6% above the host's phonon bands", "shares_of_its_kinetic_energy": {"O#3": 0.44, "O#2": 0.41, "C#1": 0.11}, "moves_for_a_longest_of_1": {"C#1": "-0.39 -0.11 0.40", "O#2": "0.01 -0.77 -0.57", "O#3": "0.42 0.89 0.18"}, "changes_of_bonds_with_those_moves": {"C#1–O#2": 0.23, "C#1–O#3": 0.32, "C#1–Zr#4": 0.58, "C#1–Zr#5": -0.52}, "isotopes_in_r²SCAN": [{"change": "¹³C in place of ¹²C at C#1", "wavenumber_cm⁻¹": 852, "shift_cm⁻¹": -3.8}], "by_method_cm⁻¹": {"r²SCAN": 856, "HSE06": 865, "PBEsol": 828, "RPBE": 833}, "methods'_range_as_%_of_their_mean": 4.4}], "light_atoms_in_r²SCAN": [{"atom": "C#1", "neighbours_Å": {"O#2": 1.303, "O#3": 1.317, "Zr#4": 2.345, "Zr#5": 2.63}, "principal_axes": [{"axis": "0.73 0.33 -0.60", "force_constant_eV/Å²": 53.0, "own_wavenumber_cm⁻¹": 1096, "quartiles_cm⁻¹": [610, 1310, 1310]}, {"axis": "-0.03 -0.85 -0.52", "force_constant_eV/Å²": 44.2, "own_wavenumber_cm⁻¹": 1000, "quartiles_cm⁻¹": [310, 1200, 1200]}, {"axis": "0.68 -0.40 0.61", "force_constant_eV/Å²": 12.9, "own_wavenumber_cm⁻¹": 540, "quartiles_cm⁻¹": [430, 570, 630]}]}], "bonds_by_method_Å": {"mean from C#1 to O#2 and O#3": {"r²SCAN": 1.31, "HSE06": 1.301, "PBEsol": 1.315, "RPBE": 1.32}}, "host_crystal": {"primitive_cell_Å": ["5.1534 0.0000 -0.0098", "0.0000 5.2249 0.0000", "-0.8617 0.0000 5.2606"], "supercell_matrices": {"72 sites": [[-1, 1, 1], [-1, -1, 1], [1, 0, 2]]}}, "run_times": ["r²SCAN relaxation, force constants and local modes, in VASP, in the small cell (72 atoms): 4,713 s on 16 vCPUs (AMD EPYC).", "HSE06 relaxation and displacements, in VASP, in the small cell (72 atoms): 6,599 s on 32 vCPUs (Intel Xeon).", "PBEsol relaxation and displacements, in VASP, in the small cell (72 atoms): 707 s on 16 vCPUs (AMD EPYC).", "RPBE relaxation and displacements, in VASP, in the small cell (72 atoms): 718 s on 16 vCPUs (Intel Xeon).", "r²SCAN single point at another spin, in VASP, in the small cell (72 atoms): 245 s on 16 vCPUs (Intel Xeon)."]}